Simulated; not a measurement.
{"film": "amorphous In–Ga oxide (In:Ga = 3:1)", "defect": "one F in place of an O", "series": "F atoms in place of O in amorphous In–Ga oxide (In:Ga = 3:1), from site to site", "method": "Plane-wave PAW DFT in our DFT code, at the one k-point (¼, ¼, ¼) and at the film's own fixed lattice. r²SCAN found the structures, with the middle of a smooth cutoff at 330 eV in the searches and then at 540 eV. HSE06, DD-PBE0 and HISS are single points at those structures, at 510 eV. DD-PBE0 has 1/ε∞ = 0.255 of exact exchange, by the film's calculated ε∞, and HISS is a double range-separated hybrid. An even number of electrons was relaxed without spin, and then tested for a lower magnetic state in r²SCAN, but not in the hybrids. \"HSE06, relaxed\" is no single point, but has each structure converged again in HSE06. At each charge DFT relaxed starting structures about the site. Where a first round of those gave a form of the wanted sort, with an even number of electrons, a learned potential proposed more. The lowest form of that sort was taken, which needn't be the lowest in the cell. Where hops were searched, it then settled, step by step, into any lower minimum that it reaches with its charge kept, either over less than 0.2 eV or, if that minimum is no hop away, by a way no higher than its lowest hop. The film wasn't annealed about it. At +1 it's the ion F⁻ at the chosen O's site, or within 2.5 Å of it. At −1, r²SCAN searched for a form that traps two further electrons on metals, of which one lies within 4.2 Å of that site or of the ion. Where there is none, or the level (+1/−1) lies over the conduction edge, it's a shallow donor as far as this search shows, and any such trap is at most metastable. Its starts had the ion at or beside its site, so that form and level are for an ion that has had no time to diffuse away. Parting into a neutral vacancy and a distant ion is often lower, and is estimated apart, where both were calculated. That adds the vacancy's formation energy to that of the added ion that is its cell's lowest in r²SCAN, with no interaction or barrier. Charge 0 wasn't searched, since all three traps of one electron that we tested gave it to the band in a larger cell. A hop moves the defect by over 1.5 Å, or changes which anions are bonded to each other. It keeps its charge all the way, and in r²SCAN has a barrier back of at least 0.15 eV. Ways on which the charge leaves for a band weren't aimed at, and don't count. A move of under 2.5 Å counts only if the ion both loses a metal and gains one. Changing places with an O was hardly searched. A hop may only cross the void that it's in, and leaving that can take several times as much, so the lowest doesn't show how mobile it is. Its hops were aimed at places between the film's atoms. Most leave its own site vacant, though an O may move in. Those by way of a second vacancy, which may be far lower, weren't searched. A hop's barrier is r²SCAN's highest saddle over the start, with no zero-point energy or correction for images. Where it has several, those within 0.1 eV of that one were tested too, and some lower ones, as where its prefactor is large. Its rate adds the waiting time over any of them that lengthens the wait by a quarter or more in some method. An untested one may still be the slowest. A rate is along that one way, and counts no time in any minimum but the start. A hop's end may fall further. A single hop may be undone, so these aren't the activation energies of diffusion. Climbing-image nudged elastic bands (NEBs) ran towards the likeliest neighbouring minima. A saddle was sought at each hump, and any that converged was relaxed down both sides, until saddles, or NEBs with no hump, joined the two ends, or a few rounds had run. The lowest hops found are given, with each sort of end in turn. Rates are from harmonic transition-state theory with quantum modes and no thermal expansion, times Skodje and Truhlar's tunnelling factor for a parabolic barrier. A prefactor is one saddle's rate divided by exp(−barrier/kT), so it includes the zero-point energy, which the barrier leaves out. Every method's rate has r²SCAN's prefactor, in which any other mode within 15 cm⁻¹ of zero counts as 15. The modes are the whole cell's, at the lower cutoff. Structures and charges are r²SCAN's. A way that was still unjoined after a few rounds of NEBs was dropped, unless those put it under every joined hop, in which case more were run. In, Ga and Zn count as bonded to O, F or N within 2.65, 2.35 and 2.5 Å, and to Cl within 0.35 more. Two anions are bonded within 2.1 Å, or 2.3 with Cl. A metal's count of O leaves out an added O₂. Its bond to O is broken or made if it passes that length by 0.15 Å on both sides.", "film's_making": "The film is modelled by 8 cubic, periodic and stoichiometric cells of 180 atoms, with no surface and no hydrogen of their own. A learned potential cooled each from a melt, at 10 K/ps from 1,900 to 700 K, at no pressure. r²SCAN relaxed the cells to zero pressure, though a cube keeps a shear stress of about 1 GPa, and aged them: it put a vacancy (neutral, and +2) or a proton at each O, or a hydride beside each metal atom, relaxed, undid that and relaxed again, and kept any form that was over 0.04 eV lower with no O–O or metal–metal bond. A wider search can still find lower ones. A sputtered or ALD film isn't made so, and its structure may differ.", "known_errors": "At 14 sites of seven such defects in two compositions, r²SCAN's search was repeated with about twice the starts and paths. Two, of F and Cl in an O's place, found lower starts and hadn't ended. Of the others' 14 lowest barriers, eight stayed within 0.05 eV, and six fell, by 3 to 23%, so a lower hop is often missed. Converged again in cells four times as large, in r²SCAN at the lower cutoff, 13 barriers moved by 0.06 eV (root mean square; 4% of their mean), and one of them by about 20%. Another, which moves 26 atoms, didn't converge there. At the same structures, 94 r²SCAN barriers, none of them O₂'s, differed in VASP by 0.05 eV (root mean square; 4% of their mean), and the oxide ion's by 9%. Against the RPA at the same structures, 131 barriers of F, Cl, N₂ and the oxide ion differed by 8% in r²SCAN, 4% in HSE06, 5% in DD-PBE0 and 14% in HISS (root mean squares, over their mean of 1.3 eV). These defects' prefactors weren't tested, and nor was the harmonic approximation.", "lab_check": "We know of no measured barrier or rate that is surely this defect's, so these values are unchecked.", "cell": {"atoms": "In54 Ga18 O108", "side_Å": 13.26, "film's_density_g/cm³": 6.51}, "site": "cell 4, site 122 (In3Ga), an O that was chosen at random, apart from its cell's others", "charges": [{"charge": "+1", "start": {"it_is": "a fluoride ion", "its_anions": [{"atom": "F", "its_metals_(and_how_many_O_each_has)": "Ga at 1.89 Å (3 O), In at 2.23 Å (5 O), In at 2.49 Å (5 O)", "Bader_charge_e": -0.79}]}, "search": "36 relaxations at neighbouring places, 35 NEBs and 38 saddles, some of which may be the same", "hops": [{"hop": "F moves to another place", "its_move_Å": 3.41, "its_metals": {"kept": "none", "lost": "In2Ga", "gained": "In3Ga"}, "from_its_site_at_the_start_and_the_end_Å": [0.3, 3.3], "an_O_ends_within_1_Å_of_where_it_was": false, "saddles_on_the_way": 3, "film's_change": {"furthest_move": "F by 3.41 Å", "move_over_0.5_Å": "1 F, 11 O, 1 In and 1 Ga", "bonds_broken": "8 In–O", "bonds_made": "7 In–O and 1 Ga–O"}, "saddle": {"its_unstable_mode_moves_most": "O", "its_anions": [{"atom": "F", "its_metals_(and_how_many_O_each_has)": "Ga at 2.18 Å (4 O), In at 2.19 Å (5 O), In at 2.21 Å (4 O)", "Bader_charge_e": -0.8}], "moving_O's_metals": "In at 2.08 Å (5 O), In at 2.08 Å (5 O), In at 2.37 Å (6 O)", "atoms_within_3.5_Å_of_the_moving_O_xyz": "O 0.00 0.00 0.00; In 1.93 0.74 -0.25; In -1.51 0.31 1.40; In -0.85 -1.55 -1.57; O -0.09 0.17 -2.53; In 0.95 -1.78 1.74; In -1.58 1.41 -1.69; O -2.60 -0.47 -0.72; O 2.25 -0.11 1.66; O -1.15 -2.75 0.14; F -2.09 2.14 0.33; O -0.81 -1.15 2.68; O 2.14 -2.36 -0.12; O -0.49 1.85 2.63; O 2.09 2.59 0.82", "imaginary_wavenumber_cm⁻¹": 117}, "end": {"it_is": "a fluoride ion", "its_anions": [{"atom": "F", "its_metals_(and_how_many_O_each_has)": "In at 2.13 Å (5 O), Ga at 2.32 Å (4 O), In at 2.33 Å (5 O), In at 2.43 Å (6 O)", "Bader_charge_e": -0.81}]}, "end_over_the_start_eV": {"r²SCAN": 1.66, "HSE06": 1.75, "DD-PBE0": 1.74, "HISS": 1.71, "HSE06, relaxed": 1.75}, "barrier_eV": {"r²SCAN": 1.89, "HSE06": 2.04, "DD-PBE0": 2.04, "HISS": 2.14, "HSE06, relaxed": 2.06}, "barrier's_range_across_methods": {"eV": 0.25, "percent_of_their_mean": 12}, "zero-point_change_eV": -0.05, "other_saddles_that_slow_it": [{"over_r²SCAN's_highest_eV": {"r²SCAN": -0.04, "HSE06": -0.09, "DD-PBE0": -0.09, "HISS": -0.19}, "imaginary_wavenumber_cm⁻¹": 54, "zero-point_change_eV": -0.01, "prefactor_THz": {"100 °C": 36.0, "250 °C": 38.0, "400 °C": 38.0}}], "rates": {"100 °C": {"prefactor_THz": 79.0, "log10_of_the_rate_per_second": {"r²SCAN": -11.9, "HSE06": -13.7, "DD-PBE0": -13.7, "HISS": -15.0, "HSE06, relaxed": -13.9}, "range_in_decades": 3.2}, "250 °C": {"prefactor_THz": 72.0, "log10_of_the_rate_per_second": {"r²SCAN": -4.6, "HSE06": -5.9, "DD-PBE0": -5.9, "HISS": -6.8, "HSE06, relaxed": -6.1}, "range_in_decades": 2.2}, "400 °C": {"prefactor_THz": 69.0, "log10_of_the_rate_per_second": {"r²SCAN": -0.6, "HSE06": -1.6, "DD-PBE0": -1.5, "HISS": -2.2, "HSE06, relaxed": -1.7}, "range_in_decades": 1.6}}, "notes": ["Its rates count the other saddle given too, while the barrier and the prefactor beside them are those of r²SCAN's highest alone. A height over it is from single points at both saddles, as the search left them, with spin tested only at a narrow gap. Relaxed HSE06 takes HSE06's.", "Much of the cell rearranges on the way, so its barrier and prefactor may depend strongly on the cell's size."]}], "barriers_of_the_other_hops_that_were_found,_in_r²SCAN_at_the_lower_cutoff_eV": [2.16, 2.24, 2.42, 3.2, 3.64, 3.66], "notes": ["While its hops were searched, it settled 0.10 eV under the first search's lowest form, in r²SCAN, and they start from there.", "r²SCAN's search also met a minimum 0.43 eV under the start, with the defect 2.9 Å away and 3 of the atoms moved by over 0.5 Å."]}], "note_on_the_runs": "A run of rough relaxations has up to four, with the time of all and the steps of the longest.", "run_times": ["rough r²SCAN relaxations of a search, in our DFT code, 10 runs (180 atoms): 539 to 3,473 s each on 4 vCPUs (AMD EPYC, AMD EPYC 9755, Intel Xeon).", "rough r²SCAN bands, with their saddles and descents, in our DFT code, 35 runs (180 atoms): 450 to 6,929 s each on 4 vCPUs (AMD EPYC, AMD EPYC 9755, Intel Xeon).", "r²SCAN saddle search and single point, in our DFT code (180 atoms): 368 s on 8 vCPUs (AMD EPYC 9755).", "single points in HSE06, DD-PBE0, HISS, with the search for lower states, in our DFT code, 2 runs (180 atoms): 41 to 55 s each on one H100.", "HSE06 saddle search and single point, in our DFT code (180 atoms): 31 s on one H100.", "r²SCAN relaxation and single point, in our DFT code (180 atoms): 474 s on 8 vCPUs (Intel Xeon).", "HSE06 relaxation and single point, in our DFT code (180 atoms): 23 s on one H100.", "the whole cell's rough r²SCAN force constants, by finite differences, in our DFT code, 3 runs (180 atoms): 235 to 318 s each on one H100.", "single points in r²SCAN, HSE06, DD-PBE0, HISS, with the search for lower states, in our DFT code, 2 runs (180 atoms): 41 to 64 s each on one H100."]}